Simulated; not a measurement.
{"property": "how strain changes a point defect's energies", "host": "α-Al2O3", "formula": "Al2O3", "defect": "F on a site of O paired with a vacancy of Al", "symbol": "F_O–v_Al", "method": "Plane-wave PAW DFT, in a supercell of 190 sites with one k-point away from Γ, Gaussian smearing of 0.01 eV and no symmetry, at 0 K and without vibrations, dispersion or spin–orbit coupling. Each charge starts from its own lowest site, structure and spin, which a search of many sites, rebonded shapes and random moves had found in r²SCAN and HSE06, without strain and with an older build. HSE06 relaxed the atoms to 0.005 eV/Å without strain, and to 0.01 at each strain of the series. DD-r²SCAN, r²SCAN and HSEsol each moved the atoms again, without strain. Each method has its own lattice and elastic constants, and its cutoff's middle is 510 eV in HSE06, 570 eV in DD-r²SCAN, 570 eV in r²SCAN and 570 eV in HSEsol. DD-r²SCAN is a dielectric-dependent global hybrid on r²SCAN, whose 32.2% of exact exchange is the inverse of r²SCAN's optical permittivity. G₀W₀ gives only the slope of the host's gap, on r²SCAN's orbitals and lattice and among 4×4×4 k-points. Each relaxed cell was searched for lower electronic states, with an open shell's net spin held. A strained one starts from the unstrained structure and magnetic order, so another form may come lower under strain. Dipoles come from the stress less the perfect supercell's, averaged over the defect's own symmetry. Charged formation energies have Kumagai and Oba's correction, with r²SCAN's static permittivity and its slope in the strain. Their dipoles take the band edge's own slope, in place of the program's estimated offset.", "known_error": "Against measurements, and as a share of their mean size, HSE06 missed the volumes of 12 dopants in Si, Ge, GaAs and diamond by 20% on average, the pressure shifts of 16 levels in Si, Ge, GaAs and InP by 19%, and the traceless dipoles of 6 defects in Si and diamond by 26%, with every clear sign right. Most of those levels' shifts are largely the band's own. No other host was checked, and so no oxide or nitride.", "definitions": "Strain and stress are positive in tension. The conventional cell's a lies along x and its b in the plane of x and y, and tensors are listed as xx, yy, zz, yz, xz and xy. The elastic dipole is minus the formation energy's slope in the strain, with the atoms' chemical potentials fixed. The relaxation volume is that energy's slope in the pressure, where 1 Å³ is 6.24 meV/GPa. It's the crystal's change of volume at a fixed number of sites. An atom's listed neighbours are only its nearest, and may leave out bonds that are over about a tenth longer. So these volumes and the series leave out the new site that a vacancy's atom may take elsewhere, which its formation volume and enthalpy would include. A charged defect's values depend on where its electrons go, and have the Fermi level tied to the valence band's top unless they name the conduction band. Where a strain splits either edge, dipoles and slopes take its mean, while the series takes the highest valence state and the lowest conduction one. Under biaxial strain the crystal is a film on the named plane with a free face, and under uniaxial stress a bar along the named direction with free sides, both by linear elasticity. Slopes are for the printed orientation under each equivalent plane or direction. The series takes at each sign the one that lowers the energy most, as if the defect could turn. Each charge is oriented and turned by itself, so the difference of two charges' printed slopes needn't be a level's. The values hold only for the printed form and its copies under the host's symmetry. Any form on an unlike site or along an unlike bond wasn't strained, though it can lie close in energy and have slopes of the other sign.", "notes": ["By the search it can also take the charge +1, +2 and +3, at which it wasn't strained.", "All the methods share a supercell and k-point that needn't have the host's symmetry. Where an unpaired electron has nearly equal orbitals to choose from, that can pick one or turn the dipole.", "r²SCAN has no value for the charge -1, since its spin was shared out differently."], "host_crystal": {"space_group": "R-3c", "a_b_c_Å": {"HSE06": [4.753, 4.753, 12.98], "DD-r²SCAN": [4.719, 4.719, 12.89], "r²SCAN": [4.759, 4.759, 12.996], "HSEsol": [4.73, 4.73, 12.906]}, "volume_per_atom_Å3": {"HSE06": 8.46, "DD-r²SCAN": 8.29, "r²SCAN": 8.5, "HSEsol": 8.34}, "bulk_modulus_GPa": {"HSE06": 258, "DD-r²SCAN": 277, "r²SCAN": 255, "HSEsol": 266}, "elastic_constants_in_HSE06_GPa": {"C11": 500, "C12": 166, "C13": 121, "C14": 21, "C24": -21, "C33": 503, "C44": 150, "C56": 21, "C66": 167}, "band_gap_eV": {"HSE06": 8.17, "DD-r²SCAN": 10.51, "r²SCAN": 7.15, "HSEsol": 8.29}, "gap_under_pressure_meV_per_GPa": {"HSE06": 51.3, "DD-r²SCAN": 50.2, "r²SCAN": 49.6, "HSEsol": 49.6, "G₀W₀": 56.8}, "dipole_to_add_per_unit_charge_for_the_conduction_band_in_HSE06_eV": [17.6, 17.6, 5.3, 0.0, 0.0, 0.0]}, "states": [{"charge": 0, "net_spin_μB": 2, "structure_in_HSE06": {"point_group_within_0.04_Å": "1", "in_words": "One F has 1 Al at 1.84 Å and 2 Al at 2.00 to 2.06 Å, and lies on a site of O, which in the perfect crystal has 4 neighbours at a mean 1.91 Å. A site of Al, which in the perfect crystal has 6 neighbours at a mean 1.91 Å, is empty, with 1 F at 1.94 Å and 5 O at 2.06 to 2.10 Å from its middle. The largest moments, in μB, are 0.73 on O and 0.73 on O.", "nearest_atoms_Å": ["F 0.46 0.73 -0.45", "Al -0.50 2.07 -1.28", "Al 1.97 0.67 -1.74", "O 0.37 -2.41 -0.41", "Al 1.90 0.57 1.01", "O -2.33 -0.61 -0.41", "O -1.24 -2.05 1.86", "O 1.08 -0.73 1.85", "O -1.22 0.61 1.86"]}, "Bader_charges_and_volumes_in_HSE06": "F -0.93 e and 11.7 Å³; the perfect host's Al +2.59 e and 3.1 Å³; the perfect host's O -1.72 e and 12.0 Å³", "elastic_dipole_eV": {"HSE06": [6.7, 4.0, 8.2, 0.2, 0.6, 0.8], "DD-r²SCAN": [6.4, 4.5, 7.9, 0.4, 0.3, 0.8], "r²SCAN": [5.2, 2.7, 5.6, 0.0, 0.6, 0.7], "HSEsol": [6.3, 3.5, 7.7, 0.2, 0.5, 0.9]}, "relaxation_volume_Å3": {"HSE06": 4.0, "DD-r²SCAN": 3.7, "r²SCAN": 2.8, "HSEsol": 3.6}, "slopes_of_the_formation_energy": {"meV_per_%_of_biaxial_strain": {"(0 0 1)": {"HSE06": -67, "DD-r²SCAN": -72, "r²SCAN": -53, "HSEsol": -60}}, "meV_per_%_of_strain_under_uniaxial_stress": {"[1 0 0]": {"HSE06": -40, "DD-r²SCAN": -37, "r²SCAN": -34, "HSEsol": -39}, "[0 1 0]": {"HSE06": -7, "DD-r²SCAN": -11, "r²SCAN": -4, "HSEsol": -3}, "[1 1 0]": {"HSE06": -24, "DD-r²SCAN": -28, "r²SCAN": -18, "HSEsol": -22}}}}, {"charge": -1, "net_spin_μB": 1, "structure_in_HSE06": {"point_group_within_0.04_Å": "1", "in_words": "One F has 1 Al at 1.84 Å and 2 Al at 2.00 to 2.04 Å, and lies on a site of O, which in the perfect crystal has 4 neighbours at a mean 1.91 Å. A site of Al, which in the perfect crystal has 6 neighbours at a mean 1.91 Å, is empty, with 1 F at 1.95 Å and 5 O at 1.98 to 2.11 Å from its middle. The largest moments, in μB, are 0.73 on O.", "nearest_atoms_Å": ["F 0.46 0.74 -0.44", "Al -0.50 2.06 -1.28", "O 0.28 -2.33 -0.45", "Al 1.97 0.65 -1.75", "Al 1.89 0.56 1.00", "O -2.32 -0.62 -0.42", "O -1.25 -2.05 1.88", "O -1.22 0.61 1.87", "O 1.09 -0.72 1.88"]}, "Bader_charges_and_volumes_in_HSE06": "F -0.93 e and 11.5 Å³", "elastic_dipole_eV": {"HSE06": [7.7, 8.3, 3.1, 0.7, 0.5, 0.3], "DD-r²SCAN": [7.7, 8.5, 2.9, 1.1, 0.5, 0.1], "HSEsol": [7.3, 7.7, 2.4, 0.7, 0.4, 0.5]}, "relaxation_volume_Å3": {"HSE06": 3.9, "DD-r²SCAN": 3.6, "HSEsol": 3.4}, "relaxation_volume_with_the_Fermi_level_at_the_conduction_band_Å3": {"HSE06": -4.3, "DD-r²SCAN": -4.4, "HSEsol": -4.5}, "slopes_of_the_formation_energy": {"meV_per_%_of_biaxial_strain": {"(0 0 1)": {"HSE06": -145, "DD-r²SCAN": -148, "HSEsol": -138}}, "meV_per_%_of_strain_under_uniaxial_stress": {"[1 0 0]": {"HSE06": -46, "DD-r²SCAN": -45, "HSEsol": -45}, "[0 1 0]": {"HSE06": -50, "DD-r²SCAN": -56, "HSEsol": -45}, "[1 1 0]": {"HSE06": -56, "DD-r²SCAN": -56, "HSEsol": -56}}}}, {"charge": -2, "net_spin_μB": 0, "structure_in_HSE06": {"point_group_within_0.1_Å": "1", "in_words": "One F has 2 Al at 1.87 Å and 1 Al at 2.08 Å, and lies 0.15 Å from a site of O, which in the perfect crystal has 4 neighbours at a mean 1.91 Å. One Al lies between the sites, with 6 O at 1.91 to 1.93 Å. A site of Al, which in the perfect crystal has 6 neighbours at a mean 1.91 Å, is empty, with 3 O at 1.90 to 1.92 Å, 2 O at 2.08 to 2.10 Å and 1 F at 2.11 Å from its middle. A site of Al, which in the perfect crystal has 6 neighbours at a mean 1.91 Å, is empty, with 3 O at 1.91 Å and 3 O at 2.10 to 2.11 Å from its middle.", "nearest_atoms_Å": ["F 1.20 0.00 2.48", "Al -0.40 0.00 -0.83", "Al 1.95 1.39 1.48", "Al 2.03 -1.44 3.34", "O -2.04 0.12 0.15", "O 0.33 -1.47 0.16", "O -1.32 -1.37 -1.79", "O 1.25 -0.12 -1.79", "O -1.12 1.49 -1.78", "O 0.55 1.37 0.15", "O -1.12 1.31 2.54", "Al -0.51 0.01 3.67", "O -1.15 -1.30 2.56", "O -1.94 0.01 -4.18", "O 0.38 1.33 -4.18", "O 0.36 -1.34 -4.19"]}, "Bader_charges_and_volumes_in_HSE06": "F -0.93 e and 11.1 Å³; Al +2.58 e and 3.2 Å³", "elastic_dipole_eV": {"HSE06": [10.9, 10.6, 2.1, -0.8, -1.4, 0.6], "DD-r²SCAN": [10.9, 10.7, 1.6, -0.8, -1.4, 0.6], "r²SCAN": [10.3, 10.0, 1.0, -0.8, -1.4, 0.6], "HSEsol": [10.3, 10.1, 0.7, -0.8, -1.4, 0.7]}, "relaxation_volume_Å3": {"HSE06": 4.8, "DD-r²SCAN": 4.3, "r²SCAN": 4.3, "HSEsol": 4.1}, "relaxation_volume_with_the_Fermi_level_at_the_conduction_band_Å3": {"HSE06": -11.7, "DD-r²SCAN": -11.8, "r²SCAN": -11.6, "HSEsol": -11.8}, "slopes_of_the_formation_energy": {"meV_per_%_of_biaxial_strain": {"(0 0 1)": {"HSE06": -205, "DD-r²SCAN": -208, "r²SCAN": -198, "HSEsol": -201}}, "meV_per_%_of_strain_under_uniaxial_stress": {"[1 0 0]": {"HSE06": -75, "DD-r²SCAN": -76, "r²SCAN": -73, "HSEsol": -74}, "[0 1 0]": {"HSE06": -61, "DD-r²SCAN": -62, "r²SCAN": -60, "HSEsol": -60}, "[1 1 0]": {"HSE06": -80, "DD-r²SCAN": -81, "r²SCAN": -78, "HSEsol": -79}}}}], "levels": [{"transition": "(0/-1)", "above_the_valence_band_eV": {"HSE06": 1.55, "DD-r²SCAN": 2.63, "HSEsol": 1.51}, "growth_of_its_distance_from_the_valence_band_meV_per_GPa": {"HSE06": 0, "DD-r²SCAN": 0, "HSEsol": -1}, "growth_of_its_distance_from_the_conduction_band_meV_per_GPa": {"HSE06": 52, "DD-r²SCAN": 51, "HSEsol": 50}}, {"transition": "(-1/-2)", "notes": ["These charges' lowest forms are different centres, on unlike sites, along unlike axes or with their parts exchanged. So this level and its shifts hold only if the defect can move from one to the other."], "above_the_valence_band_eV": {"HSE06": 1.73, "DD-r²SCAN": 2.83, "HSEsol": 1.7}, "growth_of_its_distance_from_the_valence_band_meV_per_GPa": {"HSE06": 5, "DD-r²SCAN": 5, "HSEsol": 4}, "growth_of_its_distance_from_the_conduction_band_meV_per_GPa": {"HSE06": 46, "DD-r²SCAN": 46, "HSEsol": 45}}], "agreement_of_the_methods": "Each of the defect's volumes and slopes has 3 to 4 methods. Of the 20 that aren't close to zero, they agree on every sign, and their range is a median 6% of the largest size. They agree on the order of the charges' volumes.", "series_in_HSE06": {"hydrostatic_pressure": {"volume_change_%": [-1.5, 0.0, 1.5], "pressure_GPa": [3.99, 0.0, -3.74], "band_gap_eV": [8.369, 8.17, 7.973], "charge_0": {"change_in_formation_energy_meV": [89, 0, -102], "mean_distance_from_F_to_its_3_nearest_Al_Å": [1.956, 1.965, 1.974], "mean_distance_from_an_empty_site_of_Al_to_its_neighbours_Å": [2.035, 2.055, 2.076]}, "charge_-1": {"change_in_formation_energy_meV": [86, 0, -100], "mean_distance_from_F_to_its_3_nearest_Al_Å": [1.95, 1.959, 1.969], "mean_distance_from_an_empty_site_of_Al_to_its_neighbours_Å": [2.029, 2.049, 2.07]}, "charge_-2": {"change_in_formation_energy_meV": [103, 0, -120], "mean_distance_from_F_to_its_3_nearest_Al_Å": [1.927, 1.939, 1.953], "mean_distance_from_an_empty_site_of_Al_to_its_neighbours_less_any_that_has_left_its_site_Å": [1.988, 2.003, 2.019]}, "(0/-1)_above_the_valence_band_eV": [1.549, 1.552, 1.554], "(-1/-2)_between_different_centres_above_the_valence_band_eV": [1.743, 1.726, 1.706]}, "biaxial_strain_on_(0 0 1)": {"strain_%": [-2.0, -1.0, 0.0, 1.0, 2.0], "stress_GPa": [-13.01, -6.29, 0.0, 5.88, 11.37], "volume_change_per_unit_strain": 1.52, "band_gap_eV": [8.594, 8.408, 8.17, 7.843, 7.519], "rise_of_the_valence_top_beyond_its_mean_slope_meV": [222, 88, 0, -2, -6], "charge_0": {"change_in_formation_energy_meV": [59, 49, 0, -84, -201], "mean_distance_from_F_to_its_3_nearest_Al_Å": [1.951, 1.958, 1.965, 1.973, 1.98], "mean_distance_from_an_empty_site_of_Al_to_its_neighbours_Å": [2.017, 2.036, 2.055, 2.075, 2.095]}, "charge_-1": {"change_in_formation_energy_meV": [-12, 38, 0, -161, -354], "mean_distance_from_F_to_its_3_nearest_Al_Å": [1.942, 1.951, 1.959, 1.968, 1.976], "mean_distance_from_an_empty_site_of_Al_to_its_neighbours_Å": [2.008, 2.029, 2.049, 2.07, 2.091]}, "charge_-2": {"change_in_formation_energy_meV": [-109, 10, 0, -214, -451], "mean_distance_from_F_to_its_3_nearest_Al_Å": [1.91, 1.925, 1.939, 1.955, 1.97], "mean_distance_from_an_empty_site_of_Al_to_its_neighbours_less_any_that_has_left_its_site_Å": [1.978, 1.99, 2.003, 2.016, 2.031]}, "(0/-1)_above_the_valence_band_eV": [1.481, 1.542, 1.552, 1.475, 1.399], "(-1/-2)_between_different_centres_above_the_valence_band_eV": [1.63, 1.697, 1.726, 1.674, 1.63]}, "uniaxial_stress_along_[1 0 0]_unless_another_is_named": {"strain_%": [-1.0, 0.0, 1.0], "stress_GPa": [-4.3, 0.0, 4.23], "volume_change_per_unit_strain": 0.53, "band_gap_eV": [8.242, 8.17, 8.053], "rise_of_the_valence_top_beyond_its_mean_slope_meV": [40, 0, 0], "charge_0": {"direction": ["[0 1 0]", null, "[1 0 0]"], "change_in_formation_energy_meV": [-1, 0, -46], "mean_distance_from_F_to_its_3_nearest_Al_Å": [1.96, 1.965, 1.971], "mean_distance_from_an_empty_site_of_Al_to_its_neighbours_Å": [2.049, 2.055, 2.063]}, "charge_-1": {"direction": ["[1 0 0]", null, "[1 1 0]"], "change_in_formation_energy_meV": [-1, 0, -61], "mean_distance_from_F_to_its_3_nearest_Al_Å": [1.953, 1.959, 1.957], "mean_distance_from_an_empty_site_of_Al_to_its_neighbours_Å": [2.042, 2.049, 2.057]}, "charge_-2": {"direction": ["[0 1 0]", null, "[1 1 0]"], "change_in_formation_energy_meV": [-26, 0, -83], "mean_distance_from_F_to_its_3_nearest_Al_Å": [1.937, 1.939, 1.946], "mean_distance_from_an_empty_site_of_Al_to_its_neighbours_less_any_that_has_left_its_site_Å": [1.999, 2.003, 2.008]}, "(0/-1)_above_the_valence_band_eV": [1.552, 1.552, 1.538], "(-1/-2)_between_different_centres_above_the_valence_band_eV": [1.701, 1.726, 1.704]}}, "run_times": ["HSE06 relaxation and search for lower states of the perfect supercell, in the DFT code (190 atoms): 35 s on one H200.", "HSE06 relaxation and search for lower states, in the DFT code (189 atoms): 35 s on one H200.", "HSE06 relaxations and searches for lower states under strain of the perfect supercell, in the DFT code (190 atoms): 43 s on one H100.", "HSE06 relaxations and searches for lower states under strain of the perfect supercell, in the DFT code, 4 runs (190 atoms): 38 to 74 s each on one H200.", "HSE06 relaxations and searches for lower states under strain, in the DFT code, 3 runs (189 atoms): 160 to 172 s each on one H200.", "HSE06 relaxation and search for lower states, in the DFT code, 2 runs (189 atoms): 31 to 32 s each on one H100.", "DD-r²SCAN relaxation and search for lower states of the perfect supercell, in the DFT code (190 atoms): 36 s on one H200.", "DD-r²SCAN relaxation and search for lower states, in the DFT code, 2 runs (189 atoms): 41 to 48 s each on one H100.", "DD-r²SCAN relaxation and search for lower states, in the DFT code (189 atoms): 36 s on one H200.", "r²SCAN relaxation and search for lower states of the perfect supercell, in the DFT code (190 atoms): 118 s on 8 vCPUs (AMD EPYC).", "r²SCAN relaxation and search for lower states, in the DFT code, 3 runs (189 atoms): 105 to 310 s each on 8 vCPUs (AMD EPYC).", "HSEsol relaxation and search for lower states of the perfect supercell, in the DFT code (190 atoms): 35 s on one H200.", "HSEsol relaxation and search for lower states, in the DFT code (189 atoms): 43 s on one H100.", "HSEsol relaxation and search for lower states, in the DFT code, 2 runs (189 atoms): 42 s each on one H200."]}